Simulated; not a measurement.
{"series": "Diffusion of Cu along grain boundaries of Ni (fcc)", "what_changes": "the boundary", "about": "These values are gathered from the members' own records, and the series may have further members that aren't given here. A pair of members is compared in the methods that have both. The methods disagree on it if two put it in opposite orders, each by more than any stated margin, and it's otherwise too close to tell if one is within that margin. Signs are counted likewise. A percentage is null where the mean size is within the margin. Agreement between methods doesn't show that they're right.", "quantities": [{"quantity": "activation energy in the easiest direction, in eV", "methods_and_checks": ["Each activation energy counts from the lowest state in its own cell, so a boundary that binds the mover can have a higher one than the crystal and still carry more. H, B, C, N and O were made to travel only as interstitials. This sort missed its lab check, of activation energies in metals. Differences between guests in one metal were off by 0.41 eV, or 148% of their measured size. Differences between metals' self-diffusion were off by 0.50 eV, or 54% of their measured size. Most guests' measurements are of the triple product, which includes segregation, and were compared with the route's top over the guest in the perfect crystal. The median of three of our higher-energy boundaries stood for a polycrystal. Each was taken in its easiest direction, though a real polycrystal needs the harder ones too."], "members": [{"member": "Σ9 (221)[1-10] symmetric tilt boundary"}, {"member": "Σ5 (310)[001] symmetric tilt boundary"}, {"member": "Σ5 (210)[001] symmetric tilt boundary"}]}, {"quantity": "segregation energy of the lowest state, in eV (negative where it's bound)", "methods_and_checks": ["Each activation energy counts from the lowest state in its own cell, so a boundary that binds the mover can have a higher one than the crystal and still carry more. H, B, C, N and O were made to travel only as interstitials. This sort missed its lab check, of activation energies in metals. Differences between guests in one metal were off by 0.41 eV, or 148% of their measured size. Differences between metals' self-diffusion were off by 0.50 eV, or 54% of their measured size. Most guests' measurements are of the triple product, which includes segregation, and were compared with the route's top over the guest in the perfect crystal. The median of three of our higher-energy boundaries stood for a polycrystal. Each was taken in its easiest direction, though a real polycrystal needs the harder ones too."], "members": [{"member": "Σ9 (221)[1-10] symmetric tilt boundary"}, {"member": "Σ5 (310)[001] symmetric tilt boundary"}, {"member": "Σ5 (210)[001] symmetric tilt boundary"}]}, {"quantity": "activation energy in the easiest direction less the perfect crystal's, in eV", "methods_and_checks": ["Each activation energy counts from the lowest state in its own cell, so a boundary that binds the mover can have a higher one than the crystal and still carry more. H, B, C, N and O were made to travel only as interstitials. This sort missed its lab check, of activation energies in metals. Differences between guests in one metal were off by 0.41 eV, or 148% of their measured size. Differences between metals' self-diffusion were off by 0.50 eV, or 54% of their measured size. Most guests' measurements are of the triple product, which includes segregation, and were compared with the route's top over the guest in the perfect crystal. The median of three of our higher-energy boundaries stood for a polycrystal. Each was taken in its easiest direction, though a real polycrystal needs the harder ones too."], "members": [{"member": "Σ9 (221)[1-10] symmetric tilt boundary"}, {"member": "Σ5 (310)[001] symmetric tilt boundary"}, {"member": "Σ5 (210)[001] symmetric tilt boundary"}]}, {"quantity": "activation energy of that mover's dilute flux in the easiest direction less the perfect crystal's, in eV (with the segregation energy counted)", "methods_and_checks": ["Each activation energy counts from the lowest state in its own cell, so a boundary that binds the mover can have a higher one than the crystal and still carry more. H, B, C, N and O were made to travel only as interstitials. This sort missed its lab check, of activation energies in metals. Differences between guests in one metal were off by 0.41 eV, or 148% of their measured size. Differences between metals' self-diffusion were off by 0.50 eV, or 54% of their measured size. Most guests' measurements are of the triple product, which includes segregation, and were compared with the route's top over the guest in the perfect crystal. The median of three of our higher-energy boundaries stood for a polycrystal. Each was taken in its easiest direction, though a real polycrystal needs the harder ones too."], "members": [{"member": "Σ9 (221)[1-10] symmetric tilt boundary"}, {"member": "Σ5 (310)[001] symmetric tilt boundary"}, {"member": "Σ5 (210)[001] symmetric tilt boundary"}]}]}